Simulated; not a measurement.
{"material": "P6₃/mmc AgAlO₂(10-10) on Fm-3m MgO(100)", "family": "junctions of semiconductors and insulators", "design": {"substrate": "MgO", "film": "AgAlO2", "fit": 1}, "method": "One abrupt interface between two stoichiometric slabs in vacuum, at 0 K, with the film strained to the substrate. Indices are on the axes of each space group's standard setting. Each crystal was relaxed beforehand in r²SCAN+rVV10 in VASP. The learned potential PET-MAD ranked its faces and endings, and with D3 chose the arrangement, and but for magnetic metals and some other magnets set the film's thinning and inner displacements and each slab's far face, which DFT holds as they are. r²SCAN+rVV10 in our DFT code (PAW, 480 eV, dipole correction) relaxed up to 6 Å on each side of the interface, and the same atoms of each slab alone, for up to three pairs of endings. The values are those of the pair with the highest work of separation less the cost of its two cuts, which is the potential's less what the bare slabs gain in DFT. Band edges are those of the unstrained bulk crystals in HSE06, plus any spin–orbit shift from r²SCAN in VASP, lined up by the atoms' potentials in each slab's middle, and followed to the interface along any field there.", "check_against_measurements": {"summary": "The valence offsets were compared with published measurements on 103 pairs, whatever face was measured, and the conduction offsets on 40, many of them derived from measured gaps. They were 0.91 and 0.93 eV off (root mean square). Half of the valence offsets were within 0.38 eV, but 19 missed by over 1 eV, and the worst by 3.9 eV. Sorted afterwards, those with a face that is said to be made neutral by a partly filled plane, or with a warning of a field, did no better than predicting no change, and those with a gap of over 6 eV were about 1.2 eV off. The work and the dipole are unchecked. About a fifth of the library was added after this comparison: most of its magnets, ordered alloys and semimetals, every crystal of over 24 atoms, and those with Pr, Nd or a noble gas.", "properties": {"valence offset": {"bar": "missed, with a mean error in a change of 0.92 eV, against a bar of 0.35 and 1.76 for predicting no change", "least_change_taken_as_resolved": "0.95 eV"}, "conduction offset": {"bar": "missed, with a mean error in a change of 0.70 eV, against a bar of 0.35 and 1.42 for predicting no change", "least_change_taken_as_resolved": "0.95 eV"}}}, "known_limit": "Our DFT code often warns that a k-mesh, which is shifted off Γ, lacks the crystal's symmetry. For 107 bulk crystals with that warning, the HSE06 gaps were within 0.1 eV of VASP's. Its effect on the slabs is untested.", "warnings": ["Nothing tests how far the two crystals would react in time, or whether this interface could be grown. Other faces, endings or oxygen contents can give very different values."], "substrate": {"formula": "MgO", "space_group": "Fm-3m", "lattice_lengths_A": [4.185, 4.185, 4.185], "face": "(100)", "cells_in_the_ending": 1, "outer_planes_before_relaxing": "MgO, MgO at 2.1 Å", "on_the_relaxed_bare_face": "each element's outermost atom lies at a depth of 0.0 Å for O and 0.0 Å for Mg", "hse06_gap_eV": 6.69, "r2scan_rvv10_gap_without_spin_orbit_coupling_eV": 5.78, "spin_orbit_coupling_included": false, "bare_ionisation_energy_eV": 6.3, "bare_electron_affinity_eV": -0.39}, "film": {"formula": "AgAlO2", "space_group": "P6_3/mmc", "lattice_lengths_A": [2.869, 2.869, 12.224], "face": "(10-10)", "cells_in_the_ending": 1, "outer_planes_before_relaxing": "AgO₂, Al₂ at 0.8 Å, AgO₂ at 1.7 Å, AgO₂ at 2.5 Å", "on_the_relaxed_bare_face": "each element's outermost atom lies at a depth of 0.0 Å for Ag, 0.2 Å for O and 1.0 Å for Al", "note": "The lattice lengths are the unstrained crystal's, and the bare levels the strained film's.", "hse06_gap_eV": 2.88, "r2scan_rvv10_gap_without_spin_orbit_coupling_eV": 1.92, "spin_orbit_coupling_included": true, "bare_ionisation_energy_eV": 6.62, "bare_electron_affinity_eV": 3.74}, "fit": "1 cell of AgAlO₂(10-10) on 4 of MgO(100), with [1-210] along [011], in 35.0 Å² and 136 atoms; the film is strained by +3.1% and −3.2% in the plane and +0.1% along its normal", "values": {"valence_offset_eV": -0.31, "conduction_offset_eV": -4.12, "work_of_separation_J_per_m2": 0.71, "shortest_distance_across_A": 2.22, "interface_dipole_eV": 0.01, "alignment": "staggered (type II), with the lower conduction edge in AgAlO₂ and the higher valence edge in MgO"}, "standard_errors": {}, "definitions": {"valence_offset_eV": "The film's valence edge less the substrate's.", "conduction_offset_eV": "The film's conduction edge less the substrate's.", "work_of_separation_J_per_m2": "The energy to part the interface into two relaxed slabs, with the film still strained.", "shortest_distance_across_A": "The shortest distance between an atom of the substrate and one of the film.", "interface_dipole_eV": "How far joining raises the film's levels against the substrate's, from where a common vacuum level puts them."}, "search": ["the learned potential PET-MAD, with D3's dispersion, relaxed 32 placings, and has a work of separation of 1.00 J/m² for this one", "MgO ends, before relaxing and in one cell of its face, in MgO, MgO at 2.1 Å", "AgAlO₂ ends, before relaxing and in one cell of its face, in AgO₂, Al₂ at 0.8 Å, AgO₂ at 1.7 Å, AgO₂ at 2.5 Å"], "other_endings": [], "bonding": "shortest distance across 2.22 Å (O–Mg, the film's atom first); contacts within 1.17 times their covalent radii and 0.7 Å of both atoms' shortest: O–Mg 5.7 per nm² at 2.22–2.23 Å, Ag–Mg 5.7 per nm² at 2.80 Å", "structure": {"cell_A": [[2.959, 0.0, 0.0], [0.0, 11.836, 0.0], [0.0, 0.0, 51.84]], "symbols": "Mg O Mg O Mg O Mg O Mg O Mg O Mg O Mg O Mg O Mg O Mg O Mg O Mg O Mg O Mg O Mg O Mg O Mg O Mg O Mg O Mg O Mg O Mg O Mg O Mg O Mg O Mg O Mg O Mg O Mg O Mg O Mg O Mg O Mg O Mg O Mg O Ag O O Al Al Ag O O Ag O O Al Al Ag O O Ag O O Al Al Ag O O Ag O O Al Al Ag O O Ag O O Al Al Ag O O Ag O O Al Al Ag O O Ag O O Al Al Ag O O Ag O O Al Al Ag O O", "substrate_atoms": 72, "positions_from_the_learned_potential_A": [[2.96, 11.84, 6.79], [1.48, 1.48, 6.77], [1.48, 1.48, 8.88], [2.96, 11.84, 8.89], [2.96, 2.96, 10.97], [1.48, 1.48, 10.99], [1.48, 1.48, 13.07], [0.0, 2.96, 13.07], [0.0, 0.0, 15.16], [1.48, 1.48, 15.16], [1.48, 1.48, 17.26], [2.96, 0.0, 17.26], [0.0, 11.83, 19.35], [1.48, 1.48, 19.31], [1.48, 1.48, 21.41], [0.0, 0.01, 21.39], [0.0, 0.02, 23.47], [1.48, 1.48, 23.52], [2.96, 2.96, 6.79], [1.48, 4.44, 6.77], [1.48, 4.44, 8.88], [2.96, 2.96, 8.89], [2.96, 5.92, 10.97], [1.48, 4.44, 10.99], [1.48, 4.44, 13.07], [2.96, 5.92, 13.07], [0.0, 2.96, 15.16], [1.48, 4.44, 15.16], [1.48, 4.44, 17.26], [2.96, 2.96, 17.26], [0.0, 2.97, 19.35], [1.48, 4.44, 19.33], [1.48, 4.45, 21.45], [0.0, 2.94, 21.39], [0.0, 2.93, 23.47], [1.48, 4.35, 23.48], [2.96, 5.92, 6.79], [1.48, 7.4, 6.77], [1.48, 7.4, 8.88], [2.96, 5.92, 8.89], [2.96, 8.88, 10.97], [1.48, 7.4, 10.99], [1.48, 7.4, 13.07], [0.0, 8.88, 13.07], [2.96, 5.92, 15.16], [1.48, 7.4, 15.16], [1.48, 7.4, 17.26], [2.96, 5.92, 17.26], [0.0, 5.93, 19.38], [1.48, 7.4, 19.34], [1.48, 7.4, 21.55], [0.0, 5.92, 21.45], [0.0, 5.82, 23.67], [1.48, 7.4, 23.63], [2.96, 8.88, 6.79], [1.48, 10.36, 6.77], [1.48, 10.36, 8.88], [2.96, 8.88, 8.89], [2.96, 11.84, 10.97], [1.48, 10.36, 10.99], [1.48, 10.36, 13.07], [0.0, 11.84, 13.07], [0.0, 8.88, 15.16], [1.48, 10.36, 15.16], [1.48, 10.36, 17.26], [2.96, 8.88, 17.26], [0.0, 8.86, 19.38], [1.48, 10.35, 19.33], [1.48, 10.35, 21.45], [0.0, 8.88, 21.45], [0.0, 8.98, 23.67], [1.48, 10.44, 23.48], [1.48, 1.47, 45.07], [1.48, 3.55, 44.88], [1.48, 11.23, 44.88], [0.0, 4.23, 44.03], [2.96, 10.55, 44.03], [1.48, 7.39, 43.29], [1.48, 5.33, 43.29], [1.48, 9.45, 43.29], [0.0, 1.47, 42.44], [0.0, 3.51, 42.34], [0.0, 11.27, 42.34], [1.48, 4.46, 41.57], [1.48, 10.33, 41.57], [0.0, 7.39, 40.76], [0.0, 5.36, 40.74], [0.0, 9.43, 40.74], [1.48, 1.47, 39.94], [1.48, 3.53, 39.91], [1.48, 11.26, 39.92], [0.0, 4.43, 39.09], [0.0, 10.35, 39.09], [1.48, 7.39, 38.25], [1.48, 5.34, 38.26], [1.48, 9.44, 38.26], [0.0, 1.47, 37.44], [0.0, 3.52, 37.44], [0.0, 11.26, 37.44], [1.48, 4.43, 36.6], [1.48, 10.35, 36.61], [0.0, 7.39, 35.77], [0.0, 5.34, 35.77], [0.0, 9.44, 35.77], [1.48, 1.47, 34.95], [1.48, 3.52, 34.95], [1.48, 11.26, 34.95], [0.0, 4.43, 34.12], [0.0, 10.35, 34.12], [1.48, 7.39, 33.28], [1.48, 5.34, 33.28], [1.48, 9.44, 33.29], [0.0, 1.47, 32.46], [0.0, 3.52, 32.46], [0.0, 11.26, 32.46], [1.48, 4.43, 31.63], [1.48, 10.35, 31.63], [0.0, 7.39, 30.85], [0.0, 5.34, 30.79], [0.0, 9.44, 30.79], [1.48, 1.47, 29.94], [1.48, 3.51, 29.95], [1.48, 11.27, 29.96], [2.96, 4.4, 29.15], [0.0, 10.38, 29.16], [1.48, 7.39, 28.42], [1.48, 5.35, 28.34], [1.48, 9.44, 28.34], [0.0, 1.47, 27.35], [0.0, 3.53, 27.4], [0.0, 11.26, 27.4], [1.48, 4.59, 26.68], [1.48, 10.2, 26.68], [0.0, 7.4, 25.98], [2.96, 5.29, 25.79], [0.0, 9.5, 25.79]], "relaxed_positions_A": [[2.96, 11.84, 6.79], [1.48, 1.48, 6.77], [1.48, 1.48, 8.88], [2.96, 11.84, 8.89], [2.96, 2.96, 10.97], [1.48, 1.48, 10.99], [1.48, 1.48, 13.07], [0.0, 2.96, 13.07], [0.0, 0.0, 15.16], [1.48, 1.48, 15.16], [1.48, 1.48, 17.26], [2.96, 0.0, 17.26], [0.0, 11.83, 19.34], [1.48, 1.48, 19.34], [1.48, 1.48, 21.41], [0.0, 0.02, 21.43], [0.0, 0.03, 23.49], [1.48, 1.48, 23.59], [2.96, 2.96, 6.79], [1.48, 4.44, 6.77], [1.48, 4.44, 8.88], [2.96, 2.96, 8.89], [2.96, 5.92, 10.97], [1.48, 4.44, 10.99], [1.48, 4.44, 13.07], [2.96, 5.92, 13.07], [0.0, 2.96, 15.16], [1.48, 4.44, 15.16], [1.48, 4.44, 17.26], [2.96, 2.96, 17.26], [0.0, 2.96, 19.34], [1.48, 4.44, 19.36], [1.48, 4.44, 21.45], [0.0, 2.94, 21.43], [0.0, 2.93, 23.49], [1.48, 4.35, 23.54], [2.96, 5.92, 6.79], [1.48, 7.4, 6.77], [1.48, 7.4, 8.88], [2.96, 5.92, 8.89], [2.96, 8.88, 10.97], [1.48, 7.4, 10.99], [1.48, 7.4, 13.07], [0.0, 8.88, 13.07], [2.96, 5.92, 15.16], [1.48, 7.4, 15.16], [1.48, 7.4, 17.26], [2.96, 5.92, 17.26], [0.0, 5.93, 19.37], [1.48, 7.4, 19.38], [1.48, 7.4, 21.53], [0.0, 5.91, 21.5], [0.0, 5.82, 23.63], [1.48, 7.4, 23.67], [2.96, 8.88, 6.79], [1.48, 10.36, 6.77], [1.48, 10.36, 8.88], [2.96, 8.88, 8.89], [2.96, 11.84, 10.97], [1.48, 10.36, 10.99], [1.48, 10.36, 13.07], [0.0, 11.84, 13.07], [0.0, 8.88, 15.16], [1.48, 10.36, 15.16], [1.48, 10.36, 17.26], [2.96, 8.88, 17.26], [0.0, 8.87, 19.37], [1.48, 10.35, 19.36], [1.48, 10.36, 21.46], [0.0, 8.88, 21.5], [0.0, 8.98, 23.63], [1.48, 10.44, 23.54], [1.48, 1.47, 45.03], [1.48, 3.55, 44.84], [1.48, 11.23, 44.84], [-0.0, 4.23, 43.99], [2.96, 10.55, 43.99], [1.48, 7.39, 43.25], [1.48, 5.34, 43.24], [1.48, 9.45, 43.25], [0.0, 1.47, 42.4], [0.0, 3.51, 42.3], [0.0, 11.27, 42.3], [1.48, 4.46, 41.53], [1.48, 10.33, 41.53], [0.0, 7.39, 40.72], [0.0, 5.36, 40.7], [0.0, 9.43, 40.7], [1.48, 1.48, 39.9], [1.48, 3.53, 39.87], [1.48, 11.26, 39.87], [0.0, 4.43, 39.05], [0.0, 10.35, 39.05], [1.48, 7.39, 38.21], [1.48, 5.35, 38.22], [1.48, 9.44, 38.22], [0.0, 1.48, 37.4], [-0.0, 3.52, 37.39], [0.0, 11.27, 37.4], [1.48, 4.43, 36.56], [1.48, 10.35, 36.56], [0.0, 7.39, 35.73], [0.0, 5.35, 35.73], [-0.0, 9.44, 35.73], [1.48, 1.48, 34.91], [1.48, 3.52, 34.91], [1.48, 11.27, 34.91], [0.0, 4.43, 34.07], [0.0, 10.35, 34.08], [1.48, 7.39, 33.24], [1.48, 5.35, 33.24], [1.48, 9.44, 33.25], [0.0, 1.48, 32.42], [-0.0, 3.52, 32.42], [0.0, 11.27, 32.42], [1.48, 4.43, 31.59], [1.48, 10.35, 31.59], [0.0, 7.39, 30.78], [0.0, 5.34, 30.76], [0.0, 9.45, 30.76], [1.48, 1.47, 29.89], [1.48, 3.51, 29.93], [1.48, 11.28, 29.93], [2.96, 4.4, 29.1], [0.0, 10.38, 29.1], [1.48, 7.39, 28.35], [1.48, 5.34, 28.32], [1.48, 9.45, 28.32], [0.0, 1.48, 27.31], [0.0, 3.52, 27.38], [0.0, 11.27, 27.38], [1.48, 4.6, 26.63], [1.48, 10.19, 26.63], [0.0, 7.4, 25.94], [2.96, 5.3, 25.8], [0.0, 9.49, 25.8]], "largest_force_eV_per_A": 0.031}, "notes_on_the_results": {"warnings": ["In the slab of AgAlO₂, the elements' potentials have shifted from the bulk's by amounts that differ by 0.30 eV, and their mean places its edges."]}, "run_times": ["structure search with the learned potential PET-MAD and D3 (136 atoms): 200 s on 16 vCPUs (AMD EPYC).", "r²SCAN+rVV10 potentials and edges of a bulk crystal in our DFT code, 2 runs (2 to 8 atoms): 3 to 6 s each on 16 vCPUs (AMD EPYC, Intel Xeon).", "HSE06 band edges of a bulk crystal in our DFT code, 2 runs (2 to 8 atoms): 4 to 8 s each on 16 vCPUs (AMD EPYC).", "r²SCAN+rVV10 relaxation of a slab in our DFT code, 3 runs (64 to 136 atoms): 62 to 704 s each on 16 vCPUs (AMD EPYC, Intel Xeon).", "r²SCAN+rVV10 single point of a slab in our DFT code, 3 runs (64 to 136 atoms): 32 to 235 s each on 16 vCPUs (AMD EPYC, Intel Xeon)."]}